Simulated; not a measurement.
{"formula": "La12SnGe4S28", "space_group": "P1", "property": "orbital make-up of the electronic states", "method": {"name": "r²SCAN, with Löwdin's projections of the states", "program": "our DFT code", "known_error": "In our tests on 61 crystals, our DFT code and VASP agreed within 0.05 eV on a centre and 1 point on a share nine times in ten, but another choice of orbitals often changes a share by 10 to 60% of itself, and typically moves a centre by 0.1 eV, or by 0.3 for an early metal's d and 0.7 for a metal's p."}, "notes": ["Our DFT code projects the states on free atoms' orbitals, made orthogonal by Löwdin's method, and our own script averages over energy, so counts and shares are approximate.", "A shell's centre is the mean energy of the middle 80% of its filled states, over all its element's atoms, and its marks are the means around their 10% and 90% points. Its count includes its share of the bonds, so a formally empty shell has one too.", "Energies are from the valence-band top, and states are counted down to −12 eV, or −17 for La 5d, Sn 5s, Sn 5p, Ge 4s, Ge 4p and S 3p. A shell may have gaps between its marks, so its centre is a mean and needn't be a level. Weight in a distant band can pull a mark far out, and the centre too.", "The shares of the highest filled and the lowest empty state are means over any states that are degenerate with them. Those within 0.3 eV can differ, since a flatter band nearby can outweigh that state.", "The rest of the states lies in shells that aren't named, such as most elements' outer s, or in no orbital, as between the atoms. Most metals' empty p shells aren't projected on, so their neighbours' counts and shares take in part of that weight.", "The d shell of La is wide enough to take in part of the neighbours' states, so its weight in the filled states can be too high.", "The f shell of La is empty in the free atom, so its count is mixed in from other states, and its weight in the filled states depends much on the projection.", "r²SCAN puts the empty f levels of La too low, so their share of the lowest empty states can be too high.", "These states are calculated without spin–orbit coupling, which would split Sn 5p.", "The remaining notes are on the crystal's structure and ground state.", "The gap in r²SCAN is typically 20 to 30% too narrow, by our tests."], "structure": {"cell": {"a": 10.39, "b": 11.766, "c": 11.932, "alpha": 119.5, "beta": 115.82, "gamma": 90.01}, "sites": [["La", "1a", 0, 0, 0], ["La", "1a", 0.008, 0.4937, 0.0226], ["La", "1a", 0.247, 0.6051, 0.7129], ["La", "1a", 0.2639, 0.099, 0.7378], ["La", "1a", 0.3536, 0.3717, 0.2502], ["La", "1a", 0.3641, 0.8495, 0.2355], ["La", "1a", 0.4748, 0.7794, 0.5913], ["La", "1a", 0.4961, 0.3056, 0.6118], ["La", "1a", 0.7628, 0.7997, 0.1346], ["La", "1a", 0.7839, 0.3177, 0.1437], ["La", "1a", 0.8926, 0.2478, 0.4988], ["La", "1a", 0.9014, 0.7273, 0.4876], ["Sn", "1a", 0.1304, 0.0617, 0.3689], ["Ge", "1a", 0.461, 0.4621, 0.0342], ["Ge", "1a", 0.4643, 0.9663, 0.0372], ["Ge", "1a", 0.7893, 0.0478, 0.696], ["Ge", "1a", 0.8018, 0.5544, 0.7063], ["S", "1a", 0.0129, 0.0092, 0.7671], ["S", "1a", 0.0264, 0.5206, 0.792], ["S", "1a", 0.0362, 0.2956, 0.1024], ["S", "1a", 0.0428, 0.8266, 0.1298], ["S", "1a", 0.2125, 0.2973, 0.6109], ["S", "1a", 0.2205, 0.8123, 0.6296], ["S", "1a", 0.2363, 0.3467, 0.9524], ["S", "1a", 0.2391, 0.8533, 0.9581], ["S", "1a", 0.2887, 0.1362, 0.2869], ["S", "1a", 0.2976, 0.6352, 0.2755], ["S", "1a", 0.3698, 0.0207, 0.5212], ["S", "1a", 0.3922, 0.5184, 0.5429], ["S", "1a", 0.4553, 0.6423, 0.0223], ["S", "1a", 0.4702, 0.1573, 0.049], ["S", "1a", 0.5416, 0.3155, 0.8894], ["S", "1a", 0.545, 0.8206, 0.8936], ["S", "1a", 0.605, 0.5009, 0.2585], ["S", "1a", 0.6089, 0.0032, 0.2625], ["S", "1a", 0.6498, 0.3673, 0.4816], ["S", "1a", 0.6494, 0.8598, 0.4727], ["S", "1a", 0.7054, 0.0434, 0.8375], ["S", "1a", 0.7301, 0.5544, 0.8574], ["S", "1a", 0.7947, 0.2366, 0.7024], ["S", "1a", 0.7958, 0.7363, 0.7005], ["S", "1a", 0.8672, 0.5966, 0.1986], ["S", "1a", 0.8877, 0.0976, 0.2103], ["S", "1a", 0.9558, 0.476, 0.4604], ["S", "1a", 0.9787, 0.9885, 0.4561]], "relaxed_in": "r²SCAN", "starting_structure": "a guess, made by putting other elements into another crystal's structure, and relaxing or resizing it with learned potentials"}, "values": {"filled_shells": {"La 5d": {"electrons_per_atom": 1.7, "centre_eV": null, "lower_mark_eV": null, "upper_mark_eV": -0.9}, "La 4f": {"electrons_per_atom": 0.2, "centre_eV": -1.31, "lower_mark_eV": -4.3, "upper_mark_eV": -0.3}, "Sn 5s": {"electrons_per_atom": 1.1, "centre_eV": -8.02, "lower_mark_eV": -12.8, "upper_mark_eV": -5.9}, "Sn 5p": {"electrons_per_atom": 2.0, "centre_eV": null, "lower_mark_eV": null, "upper_mark_eV": -2.6}, "Ge 4s": {"electrons_per_atom": 1.2, "centre_eV": -9.86, "lower_mark_eV": -13.7, "upper_mark_eV": -6.4}, "Ge 4p": {"electrons_per_atom": 2.2, "centre_eV": null, "lower_mark_eV": null, "upper_mark_eV": -2.7}, "S 3p": {"electrons_per_atom": 4.7, "centre_eV": -1.93, "lower_mark_eV": -4.4, "upper_mark_eV": -0.6}}, "shares_within_0.3_eV_of_the_valence_band_top_percent": {"S 3p": 89, "La 5d": 5, "La 4f": 3, "the rest": 2}, "shares_within_0.3_eV_of_the_conduction_band_bottom_percent": {"S 3p": 38, "Sn 5s": 32, "La 5d": 17, "La 4f": 4, "Ge 4s": 1, "the rest": 7}, "shares_of_the_highest_filled_state_percent": {"S 3p": 90, "La 5d": 4, "La 4f": 3, "the rest": 2}, "shares_of_the_lowest_empty_state_percent": {"S 3p": 35, "Sn 5s": 31, "La 5d": 21, "Ge 4s": 3, "La 4f": 3, "the rest": 6}}, "ground_state": {"method": "r²SCAN", "program": "our DFT code", "energy_above_hull_meV_per_atom": 0, "magnetic_order": "none"}, "notes_on_the_results": {"notes": ["Part of La 5d lies far down, among the s bands, which pull its lower mark down to −11.6 eV, and can pull its centre too, which comes out at −3.22 eV, so neither is given as a value.", "Part of Sn 5p lies far down, among the s bands, which pull its lower mark down to −12.8 eV, and can pull its centre too, which comes out at −6.05 eV, so neither is given as a value.", "Part of Ge 4p lies far down, among the s bands, which pull its lower mark down to −12.2 eV, and can pull its centre too, which comes out at −6.32 eV, so neither is given as a value."]}, "run_times": {"this_property": ["Our DFT code, r²SCAN single point with density of states (45 atoms, 3×3×3 k-mesh, 294-point k-mesh for the density of states): 19 min on 16 vCPUs (AMD EPYC)."]}}